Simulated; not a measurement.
{"material": "F-43m AlP(110) on P6₃/mmc LiO(11-20)", "family": "junctions of semiconductors and insulators", "design": {"substrate": "LiO", "film": "AlP", "fit": 1}, "method": "One abrupt interface between two stoichiometric slabs in vacuum, at 0 K, with the film strained to the substrate. Indices are on the axes of each space group's standard setting. Each crystal was relaxed beforehand in r²SCAN+rVV10 in VASP. The learned potential PET-MAD ranked its faces and endings, and with D3 chose the arrangement, and but for magnetic metals and some other magnets set the film's thinning and inner displacements and each slab's far face, which DFT holds as they are. r²SCAN+rVV10 in our DFT code (PAW, 480 eV, dipole correction) relaxed up to 6 Å on each side of the interface, and the same atoms of each slab alone, for up to three pairs of endings. The values are those of the pair with the highest work of separation less the cost of its two cuts, which is the potential's less what the bare slabs gain in DFT. Band edges are those of the unstrained bulk crystals in HSE06, plus any spin–orbit shift from r²SCAN in VASP, lined up by the atoms' potentials in each slab's middle, and followed to the interface along any field there.", "check_against_measurements": {"summary": "The valence offsets were compared with published measurements on 103 pairs, whatever face was measured, and the conduction offsets on 40, many of them derived from measured gaps. They were 0.91 and 0.93 eV off (root mean square). Half of the valence offsets were within 0.38 eV, but 19 missed by over 1 eV, and the worst by 3.9 eV. Sorted afterwards, those with a face that is said to be made neutral by a partly filled plane, or with a warning of a field, did no better than predicting no change, and those with a gap of over 6 eV were about 1.2 eV off. The work and the dipole are unchecked. About a fifth of the library was added after this comparison: most of its magnets, ordered alloys and semimetals, every crystal of over 24 atoms, and those with Pr, Nd or a noble gas.", "properties": {"valence offset": {"bar": "missed, with a mean error in a change of 0.92 eV, against a bar of 0.35 and 1.76 for predicting no change", "least_change_taken_as_resolved": "0.95 eV"}, "conduction offset": {"bar": "missed, with a mean error in a change of 0.70 eV, against a bar of 0.35 and 1.42 for predicting no change", "least_change_taken_as_resolved": "0.95 eV"}}}, "known_limit": "Our DFT code often warns that a k-mesh, which is shifted off Γ, lacks the crystal's symmetry. For 107 bulk crystals with that warning, the HSE06 gaps were within 0.1 eV of VASP's. Its effect on the slabs is untested.", "warnings": ["Nothing tests how far the two crystals would react in time, or whether this interface could be grown. Other faces, endings or oxygen contents can give very different values."], "caution": "Some of these results are doubtful; see the notes after them.", "substrate": {"formula": "LiO", "space_group": "P6_3/mmc", "lattice_lengths_A": [3.1, 3.1, 7.562], "face": "(11-20)", "cells_in_the_ending": 1, "outer_planes_before_relaxing": "Li₄O₄, Li₄O₄ at 1.6 Å", "on_the_relaxed_bare_face": "each element's outermost atom lies at a depth of 0.0 Å for Li and 0.1 Å for O", "hse06_gap_eV": 4.36, "r2scan_rvv10_gap_without_spin_orbit_coupling_eV": 2.72, "spin_orbit_coupling_included": false, "bare_ionisation_energy_eV": 6.09, "bare_electron_affinity_eV": 1.73}, "film": {"formula": "AlP", "space_group": "F-43m", "lattice_lengths_A": [5.464, 5.464, 5.464], "face": "(110)", "cells_in_the_ending": 1, "outer_planes_before_relaxing": "AlP, AlP at 1.9 Å", "on_the_relaxed_bare_face": "each element's outermost atom lies at a depth of 0.0 Å for P and 0.6 Å for Al", "note": "The lattice lengths are the unstrained crystal's, and the bare levels the strained film's.", "hse06_gap_eV": 2.27, "r2scan_rvv10_gap_without_spin_orbit_coupling_eV": 1.86, "spin_orbit_coupling_included": false, "bare_ionisation_energy_eV": 6.18, "bare_electron_affinity_eV": 3.91}, "fit": "2 cells of AlP(110) on 1 of LiO(11-20), with [001] along [1-100], in 40.6 Å² and 128 atoms; the film is strained by −1.7% and −2.1% in the plane and +1.2% along its normal", "values": {"valence_offset_eV": 1.86, "conduction_offset_eV": -0.23, "work_of_separation_J_per_m2": 2.93, "shortest_distance_across_A": 1.64, "interface_dipole_eV": 1.95, "alignment": "straddling (type I), with the lower conduction edge in AlP and the higher valence edge in AlP"}, "standard_errors": {}, "definitions": {"valence_offset_eV": "The film's valence edge less the substrate's.", "conduction_offset_eV": "The film's conduction edge less the substrate's.", "work_of_separation_J_per_m2": "The energy to part the interface into two relaxed slabs, with the film still strained.", "shortest_distance_across_A": "The shortest distance between an atom of the substrate and one of the film.", "interface_dipole_eV": "How far joining raises the film's levels against the substrate's, from where a common vacuum level puts them."}, "search": ["the learned potential PET-MAD, with D3's dispersion, relaxed 32 placings, and has a work of separation of 3.02 J/m² for this one", "LiO ends, before relaxing and in one cell of its face, in Li₄O₄, Li₄O₄ at 1.6 Å", "AlP ends, before relaxing and in one cell of its face, in AlP, AlP at 1.9 Å"], "other_endings": [], "bonding": "shortest distance across 1.64 Å (P–O, the film's atom first); contacts within 1.17 times their covalent radii and 0.7 Å of both atoms' shortest: P–O 2.5 per nm² at 1.64 Å, Al–O 4.9 per nm² at 1.75–1.82 Å, P–Li 4.9 per nm² at 2.42–2.70 Å", "structure": {"cell_A": [[5.37, 0.0, 0.0], [0.0, 7.562, 0.0], [0.0, 0.0, 50.4]], "symbols": "Li Li Li Li O O O O Li Li Li Li O O O O Li Li Li Li O O O O Li Li Li Li O O O O Li Li Li Li O O O O Li Li Li Li O O O O Li Li Li Li O O O O Li Li Li Li O O O O Li Li Li Li O O O O Li Li Li Li O O O O Li Li Li Li O O O O Al P Al P Al P Al P Al P Al P Al P Al P Al P Al P Al P Al P Al P Al P Al P Al P Al P Al P Al P Al P", "substrate_atoms": 88, "positions_from_the_learned_potential_A": [[5.37, 0.0, 7.82], [0.0, 3.78, 7.82], [3.24, 1.89, 7.61], [2.14, 5.67, 7.61], [3.8, 4.91, 7.66], [1.58, 2.65, 7.66], [1.58, 1.13, 7.66], [3.8, 6.43, 7.66], [2.68, 0.0, 9.13], [2.69, 3.78, 9.13], [0.82, 1.89, 9.2], [4.56, 5.67, 9.2], [1.01, 4.91, 9.1], [4.37, 2.65, 9.1], [4.36, 1.13, 9.1], [1.01, 6.43, 9.1], [5.37, 0.0, 10.76], [5.37, 3.78, 10.76], [3.54, 1.89, 10.7], [1.83, 5.67, 10.7], [3.62, 4.91, 10.72], [1.76, 2.66, 10.72], [1.76, 1.13, 10.72], [3.62, 6.44, 10.72], [2.69, 0.0, 12.25], [2.69, 3.78, 12.25], [0.9, 1.89, 12.25], [4.48, 5.67, 12.25], [0.9, 4.9, 12.25], [4.48, 2.66, 12.25], [4.48, 1.12, 12.25], [0.9, 6.44, 12.25], [5.37, 0.0, 13.8], [5.37, 3.78, 13.8], [3.58, 1.89, 13.8], [1.79, 5.67, 13.8], [3.58, 4.9, 13.8], [1.79, 2.66, 13.8], [1.79, 1.12, 13.8], [3.58, 6.44, 13.8], [2.69, 0.0, 15.35], [2.69, 3.78, 15.35], [0.9, 1.89, 15.35], [4.48, 5.67, 15.35], [0.9, 4.9, 15.35], [4.48, 2.66, 15.35], [4.48, 1.12, 15.35], [0.9, 6.44, 15.35], [5.37, 0.0, 16.9], [5.37, 3.78, 16.9], [3.58, 1.89, 16.9], [1.79, 5.67, 16.9], [3.58, 4.9, 16.9], [1.79, 2.66, 16.9], [1.79, 1.12, 16.9], [3.58, 6.44, 16.9], [2.69, 0.0, 18.45], [2.69, 3.78, 18.45], [0.9, 1.89, 18.45], [4.48, 5.67, 18.45], [0.9, 4.9, 18.45], [4.48, 2.66, 18.45], [4.48, 1.12, 18.45], [0.9, 6.44, 18.45], [0.01, 0.08, 19.96], [5.37, 3.74, 19.99], [3.53, 1.88, 19.92], [1.75, 5.67, 20.01], [3.56, 4.92, 20.05], [1.77, 2.65, 20.1], [1.76, 1.12, 20.08], [3.57, 6.44, 19.96], [2.76, 7.55, 21.45], [2.8, 3.67, 21.47], [0.77, 1.91, 21.69], [4.53, 5.82, 21.46], [0.84, 4.91, 21.6], [4.47, 2.64, 21.35], [4.45, 1.13, 21.38], [0.93, 6.44, 21.58], [5.31, 7.43, 23.16], [5.06, 3.9, 23.25], [3.83, 1.95, 23.06], [2.13, 5.44, 22.92], [3.61, 6.6, 22.99], [3.13, 3.77, 23.41], [0.28, 1.87, 23.67], [2.92, 0.27, 23.48], [4.64, 5.64, 42.16], [3.52, 3.75, 42.79], [2.37, 3.75, 40.72], [1.0, 5.64, 40.61], [5.03, 5.64, 38.66], [3.66, 3.75, 38.71], [2.37, 3.75, 36.73], [1.0, 5.64, 36.73], [5.05, 5.64, 34.78], [3.68, 3.75, 34.78], [2.37, 3.75, 32.82], [1.0, 5.64, 32.82], [5.05, 5.64, 30.87], [3.68, 3.75, 30.87], [2.36, 3.75, 28.91], [1.0, 5.64, 28.94], [5.08, 5.63, 26.97], [3.68, 3.77, 26.98], [2.4, 3.83, 24.99], [0.88, 5.63, 24.99], [4.64, 1.86, 42.16], [3.52, 7.53, 42.79], [2.37, 7.53, 40.72], [1.0, 1.86, 40.61], [5.03, 1.86, 38.66], [3.66, 7.53, 38.71], [2.37, 7.53, 36.73], [1.0, 1.86, 36.73], [5.05, 1.86, 34.78], [3.68, 7.53, 34.78], [2.37, 7.53, 32.82], [1.0, 1.86, 32.82], [5.05, 1.86, 30.87], [3.68, 7.53, 30.87], [2.37, 7.53, 28.92], [1.0, 1.86, 28.92], [5.02, 1.88, 26.98], [3.7, 7.52, 26.98], [2.28, 7.46, 25.13], [1.06, 1.9, 25.11]], "relaxed_positions_A": [[5.37, 0.0, 7.82], [0.0, 3.78, 7.82], [3.24, 1.89, 7.61], [2.14, 5.67, 7.61], [3.8, 4.91, 7.66], [1.58, 2.65, 7.66], [1.58, 1.13, 7.66], [3.8, 6.43, 7.66], [2.68, 0.0, 9.13], [2.69, 3.78, 9.13], [0.82, 1.89, 9.2], [4.56, 5.67, 9.2], [1.01, 4.91, 9.1], [4.37, 2.65, 9.1], [4.36, 1.13, 9.1], [1.01, 6.43, 9.1], [5.37, 0.0, 10.76], [5.37, 3.78, 10.76], [3.54, 1.89, 10.7], [1.83, 5.67, 10.7], [3.62, 4.91, 10.72], [1.76, 2.66, 10.72], [1.76, 1.13, 10.72], [3.62, 6.44, 10.72], [2.69, 0.0, 12.25], [2.69, 3.78, 12.25], [0.9, 1.89, 12.25], [4.48, 5.67, 12.25], [0.9, 4.9, 12.25], [4.48, 2.66, 12.25], [4.48, 1.12, 12.25], [0.9, 6.44, 12.25], [5.37, 0.0, 13.8], [5.37, 3.78, 13.8], [3.58, 1.89, 13.8], [1.79, 5.67, 13.8], [3.58, 4.9, 13.8], [1.79, 2.66, 13.8], [1.79, 1.12, 13.8], [3.58, 6.44, 13.8], [2.69, 0.0, 15.35], [2.69, 3.78, 15.35], [0.9, 1.89, 15.35], [4.48, 5.67, 15.35], [0.9, 4.9, 15.35], [4.48, 2.66, 15.35], [4.48, 1.12, 15.35], [0.9, 6.44, 15.35], [5.37, 0.0, 16.9], [5.37, 3.78, 16.9], [3.58, 1.89, 16.9], [1.79, 5.67, 16.9], [3.58, 4.9, 16.9], [1.79, 2.66, 16.9], [1.79, 1.12, 16.9], [3.58, 6.44, 16.9], [2.69, 0.0, 18.45], [2.69, 3.78, 18.45], [0.9, 1.89, 18.45], [4.48, 5.67, 18.45], [0.9, 4.9, 18.45], [4.48, 2.66, 18.45], [4.48, 1.12, 18.45], [0.9, 6.44, 18.45], [0.02, 0.07, 20.01], [5.37, 3.75, 20.02], [3.54, 1.87, 19.93], [1.76, 5.67, 20.02], [3.56, 4.92, 20.05], [1.76, 2.65, 20.1], [1.75, 1.13, 20.09], [3.58, 6.44, 19.96], [2.75, 7.55, 21.5], [2.8, 3.69, 21.5], [0.77, 1.92, 21.75], [4.52, 5.81, 21.5], [0.84, 4.92, 21.6], [4.46, 2.64, 21.37], [4.45, 1.12, 21.41], [0.92, 6.45, 21.57], [5.26, 7.47, 23.21], [5.04, 3.9, 23.32], [3.8, 1.97, 23.12], [2.09, 5.44, 22.95], [3.58, 6.59, 22.99], [3.11, 3.78, 23.43], [0.25, 1.9, 23.71], [2.92, 0.26, 23.52], [4.65, 5.65, 42.25], [3.53, 3.76, 42.88], [2.38, 3.76, 40.81], [1.0, 5.65, 40.7], [5.04, 5.65, 38.75], [3.66, 3.76, 38.8], [2.37, 3.76, 36.82], [1.01, 5.65, 36.82], [5.06, 5.65, 34.87], [3.69, 3.76, 34.87], [2.37, 3.76, 32.91], [1.01, 5.65, 32.91], [5.06, 5.65, 30.96], [3.69, 3.76, 30.96], [2.38, 3.77, 28.99], [1.01, 5.65, 29.01], [5.09, 5.64, 27.04], [3.67, 3.78, 27.02], [2.41, 3.85, 25.03], [0.86, 5.64, 25.02], [4.65, 1.87, 42.25], [3.53, 7.54, 42.88], [2.38, 7.54, 40.81], [1.0, 1.87, 40.7], [5.04, 1.87, 38.75], [3.66, 7.54, 38.8], [2.37, 7.54, 36.82], [1.01, 1.87, 36.82], [5.06, 1.87, 34.87], [3.69, 7.54, 34.87], [2.37, 7.54, 32.91], [1.01, 1.87, 32.91], [5.06, 1.87, 30.96], [3.69, 7.54, 30.96], [2.38, 7.54, 29.0], [1.01, 1.87, 29.0], [5.04, 1.89, 27.05], [3.7, 7.53, 27.04], [2.28, 7.47, 25.18], [1.06, 1.91, 25.14]], "largest_force_eV_per_A": 0.01}, "notes_on_the_results": {"warnings": ["The joined cell has rearranged, moving an atom of O in LiO by 1.8 Å, and another search could end elsewhere.", "The crystals have begun to react or mix, and the values include that. These atoms have lost at least half of their shortest bonds to their own crystal, and are bonded to the other: 1 O of LiO (from O to Al) and 1 O of LiO (from O to P)."]}, "run_times": ["structure search with the learned potential PET-MAD and D3 (128 atoms): 375 s on 16 vCPUs (Intel Xeon).", "r²SCAN+rVV10 potentials and edges of a bulk crystal in our DFT code, 2 runs (2 to 8 atoms): 4 to 12 s each on 16 vCPUs (AMD EPYC).", "HSE06 band edges of a bulk crystal in our DFT code, 2 runs (2 to 8 atoms): 3 to 4 s each on 16 vCPUs (AMD EPYC).", "r²SCAN+rVV10 relaxation of a slab in our DFT code, 3 runs (40 to 128 atoms): 36 to 256 s each on 16 vCPUs (AMD EPYC, Intel Xeon).", "r²SCAN+rVV10 single point of a slab in our DFT code, 3 runs (40 to 128 atoms): 20 to 112 s each on 16 vCPUs (AMD EPYC, Intel Xeon)."]}